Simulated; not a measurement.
{"formula": "Y5Pd2As", "space_group": "I4/mcm", "property": "plasma frequency and Fermi velocity", "method": {"name": "r²SCAN", "program": "The DFT code and BoltzTraP2 26.3.1", "known_error": "In our tests on 28 metals, its plasma frequencies missed the measured ones by 13% in the median and were mostly too high, most of all in the magnets Fe and FeSn, at 1.7 and 2.6 times the measured."}, "notes": ["BoltzTraP2 interpolated the bands from 905 irreducible k-points. The sums over the Fermi surface are at 300 K, without spin–orbit coupling. The plasma frequency is Drude's, unscreened. All electrons are taken to have one mean free path λ, which isn't calculated. Correlations that make electrons heavier are left out."], "values": {"plasma_frequency_eV": 1.93, "rms_fermi_velocity_1e5_m_per_s": 2.67, "resistivity_times_mean_free_path_1e-16_ohm_m2": 37.9, "lowest_plasma_frequency_eV": 1.91, "highest_plasma_frequency_eV": 1.96, "resistivity_times_mean_free_path_along_best_axis_1e-16_ohm_m2": 37.8, "resistivity_times_mean_free_path_along_worst_axis_1e-16_ohm_m2": 38.2}, "structure": {"cell": {"a": 7.505, "c": 13.96}, "sites": [["Y", "4c", 0, 0, 0], ["Y", "16l", 0.16, 0.66, 0.1471], ["Pd", "8h", 0.3641, 0.8641, 0], ["As", "4a", 0, 0, 0.25]], "relaxed_in": "r²SCAN", "starting_structure": "a guess, made by putting other elements into a known structure and scaling its cell"}, "ground_state": {"method": "r²SCAN", "program": "dft", "energy_above_hull_meV_per_atom": 76, "magnetic_order": "none"}, "notes_on_the_results": {"notes": ["The plasma frequency is 1.91 eV in the ab plane and 1.96 along c, with a root mean square of 1.93. On their own k-mesh, these sums have 0.49 states per eV and atom at the Fermi level.", "The resistivity times λ is 37.8 × 10⁻¹⁶ Ω m² in the ab plane and 38.2 along c, with a harmonic mean of 37.9."]}, "run_times": {"this_property": ["r²SCAN single point with band energies, 9 runs (16 atoms, 147 k-points): from 7 s (bands at 27 k-points) to 3.3 min (bands at 320 k-points) on 16 vCPUs, summing to 8.0 min.", "BoltzTraP2, band interpolation and Boltzmann transport, 5 runs (16 atoms): from 2 s (9 bands, 27 irreducible k-points) to 8 s (10 bands, 905 irreducible k-points) on 4 vCPUs (AMD EPYC), summing to 18 s.", "Together these used 2.2 vCPU-hours."]}}